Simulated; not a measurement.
{"series": "Adsorption of trimethylsilyl compounds, Me3SiX, on bare amorphous InGaZnO₄", "what_changes": "the group X", "about": "These values are gathered from the members' own records, and the series may have further members that aren't given here. A pair of members is compared in the methods that have both. The methods disagree on it if two put it in opposite orders, each by more than any stated margin, and it's otherwise too close to tell if one is within that margin. Signs are counted likewise. A percentage is null where the mean size is within the margin. Agreement between methods doesn't show that they're right.", "quantities": [{"quantity": "adsorption energy, in eV", "methods_and_checks": ["Plane-wave PAW DFT, with one adsorbate in a periodic slab's cell. A learned potential proposed the poses, r²SCAN+rVV10 relaxed the best, and the other functionals took its lowest structure, which they relaxed again on metals and left as it was elsewhere, so another form may be lower in them. Each value is for the lowest structure found in which the adsorbate stays whole, counted from the clean slab and the free adsorbate, and is negative for binding. A member that reacted in every start, or in effect in its lowest structure, is missing. Reactions weren't searched for and no barrier was calculated, so a member with no remark on a lower product may be only metastable too. Members can also differ in their cell, as each one's coverage shows, and unlike surfaces in their slab's thickness and in how fully they're ended."], "members": [{"member": "SiHMe3", "note": "0.9 per nm²; H bonded to the surface's Zn at 1.74 Å; the search also met a lower product of a reaction, at -1.76 eV in r²SCAN+rVV10; that product may have a partly filled band, so its energy may depend more than usual on the coverage; its class is unchecked against measurements; its own record has a doubt", "r²SCAN+rVV10": -1.1, "rev-vdW-DF2": -0.95, "RPBE-D3": -1.02, "HSE06-D3": -1.17, "ωB97M-V": -1.06}, {"member": "SiMe4", "note": "0.9 per nm²; C partly bonded to the surface's Zn at 2.47 Å; its class is unchecked against measurements", "r²SCAN+rVV10": -0.85, "rev-vdW-DF2": -0.62, "RPBE-D3": -0.8, "HSE06-D3": -0.88, "ωB97M-V": -0.82}, {"member": "SiMe3Cl", "note": "0.9 per nm²; Cl bonded to the surface's Zn at 2.39 Å; the search also met a lower product of a reaction, at -2.76 eV in r²SCAN+rVV10; its class is unchecked against measurements", "r²SCAN+rVV10": -1.19, "rev-vdW-DF2": -1.01, "RPBE-D3": -1.03, "HSE06-D3": -1.26, "ωB97M-V": -1.21}, {"member": "SiMe3(NMe2)", "note": "0.9 per nm²; N bonded to the surface's Zn at 2.07 Å; its class is unchecked against measurements", "r²SCAN+rVV10": -1.97, "rev-vdW-DF2": -1.67, "RPBE-D3": -1.81, "HSE06-D3": -1.97, "ωB97M-V": -2.01}, {"member": "SiMe3(NHSiMe3)", "note": "0.9 per nm²; N bonded to the surface's Ga at 1.99 Å, hydrogen-bonded, with 2 Zn–O and 2 Ga–O bonds of the slab opened, reaching below the outermost atoms; its class is unchecked against measurements", "r²SCAN+rVV10": -2.25, "rev-vdW-DF2": -1.89, "RPBE-D3": -2.11, "HSE06-D3": -2.36, "ωB97M-V": -2.28}], "agreement": {"margin": 0.05, "all methods": {"on_each_member's_sign": {"agree": 5, "disagree": 0}, "on_each_pair's_order": {"agree": 9, "disagree": 0, "too_close_to_tell": 1}}, "rev-vdW-DF2 against r²SCAN+rVV10": {"on_each_member's_sign": {"agree": 5, "disagree": 0}, "on_each_pair's_order": {"agree": 10, "disagree": 0}, "mean_difference": 0.244, "mean_absolute_difference_as_percent_of_the_mean_size": 16.6, "mean_absolute_difference_in_changes_between_members_as_percent_of_their_mean_size": 14.7}, "RPBE-D3 against r²SCAN+rVV10": {"on_each_member's_sign": {"agree": 5, "disagree": 0}, "on_each_pair's_order": {"agree": 9, "disagree": 0, "too_close_to_tell": 1}, "mean_difference": 0.118, "mean_absolute_difference_as_percent_of_the_mean_size": 8.0, "mean_absolute_difference_in_changes_between_members_as_percent_of_their_mean_size": 8.2}, "HSE06-D3 against r²SCAN+rVV10": {"on_each_member's_sign": {"agree": 5, "disagree": 0}, "on_each_pair's_order": {"agree": 10, "disagree": 0}, "mean_difference": -0.056, "mean_absolute_difference_as_percent_of_the_mean_size": 3.8, "mean_absolute_difference_in_changes_between_members_as_percent_of_their_mean_size": 7.1}, "ωB97M-V against r²SCAN+rVV10": {"on_each_member's_sign": {"agree": 5, "disagree": 0}, "on_each_pair's_order": {"agree": 10, "disagree": 0}, "mean_difference": -0.004, "mean_absolute_difference_as_percent_of_the_mean_size": 2.2, "mean_absolute_difference_in_changes_between_members_as_percent_of_their_mean_size": 6.0}}}]}